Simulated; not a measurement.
{"formula": "Gd3ScO6", "space_group": "R-3", "property": "magnetic ground state among collinear orders", "method": {"name": "r²SCAN", "program": "dft", "known_error": "On compounds whose moments are Gd's in our tests, it told rightly whether a magnet has a net moment or is an antiferromagnet in 74 of 88, and gave a net moment to 14 of the 68 antiferromagnets."}, "notes": ["The moments are spins alone, and a site's is that within a sphere whose radius is about 0.4 of its atom's shortest bond.", "The gap in r²SCAN is typically 20 to 30% too narrow, by our tests."], "caution": "Some of these results are doubtful; see the notes after them.", "values": {"magnetic_order": "antiferromagnetic", "kind_of_order_is_decided_in_this_method": true, "net_moment_μB_per_formula_unit": 0.0, "site_moments_μB": {"Gd": [6.84, -6.84]}, "list_of_orders": [{"order": "the ground state's order (spins opposed in all of the Gd–Gd pairs at 3.52 Å and all at 3.54 Å)", "energy_meV_per_magnetic_atom": -4.2}, {"order": "spins opposed in all of the Gd–Gd pairs at 3.52 Å and 5/9 at 3.54 Å", "energy_meV_per_magnetic_atom": -3.6}, {"order": "spins opposed in none of the Gd–Gd pairs at 3.52 Å and all at 3.54 Å", "energy_meV_per_magnetic_atom": -3.3}, {"order": "spins opposed in 2/3 of the Gd–Gd pairs at 3.52 Å and 2/3 at 3.54 Å", "energy_meV_per_magnetic_atom": -3.1}, {"order": "parallel spins", "energy_meV_per_magnetic_atom": 0}]}, "structure": {"cell": {"a": 9.583, "c": 11.068}, "sites": [["Gd", "18f", 0.0409, 0.267, 0.2056], ["Sc", "3a", 0, 0, 0], ["Sc", "3b", 0, 0, 0.5], ["O", "18f", 0.0276, 0.1845, 0.8814], ["O", "18f", 0.0281, 0.2074, 0.404]], "relaxed_in": "r²SCAN", "starting_structure": "a guess, made by putting other elements into another crystal's structure, and relaxing or resizing it with learned potentials"}, "ground_state": {"method": "r²SCAN", "program": "dft", "energy_above_hull_meV_per_atom": 0}, "notes_on_the_results": {"notes": ["By their coarse meshes of k-points, the list's energies can be several meV off.", "Spins are opposed in all of the Gd–Gd pairs at 3.52 Å and in all at 3.54 Å.", "This is the lowest state found from 13 collinear starts. The list's distances and energies, per Gd, are from rougher runs with fewer k-points, on the structure relaxed from parallel spins. With the full k-points, and relaxed only where that promised a gain, this state lies 4.2 meV per Gd below parallel spins. The list leaves out further states, from −2.8 up."]}}